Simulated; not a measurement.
{"series": "Co in conducting nitrides, between the sites", "what_changes": "the host", "about": "These values are gathered from the members' own records, and the series may have further members that aren't given here. A pair of members is compared in the methods that have both. The methods disagree on it if two put it in opposite orders, each by more than any stated margin, and it's otherwise too close to tell if one is within that margin. Signs are counted likewise. A percentage is null where the mean size is within the margin. Agreement between methods doesn't show that they're right.", "quantities": [{"quantity": "the solution energy from the guest's element, in eV", "methods_and_checks": ["Calculated in the DFT code at 0 K, at r²SCAN's structures, which began from a learned potential's search. The other methods are single points. These solution energies haven't been checked against measurements."], "members": [{"member": "TiN", "r²SCAN": 6.16, "PBEsol": 5.92, "RPBE": 5.77, "optB86b-vdW": 5.87}, {"member": "Ti₂AlN", "r²SCAN": 1.46, "PBEsol": 1.27, "RPBE": 1.25, "optB86b-vdW": 1.2}, {"member": "Ti₂N", "r²SCAN": 3.02, "PBEsol": 2.68, "RPBE": 2.76, "optB86b-vdW": 2.53}, {"member": "ordered TiAlN₂", "r²SCAN": 6.43, "PBEsol": 5.96, "RPBE": 5.77, "optB86b-vdW": 5.91}, {"member": "ordered Ti₂CN", "r²SCAN": 5.56, "PBEsol": 5.33, "RPBE": 5.22, "optB86b-vdW": 5.31}, {"member": "V₂N", "r²SCAN": 3.54, "PBEsol": 3.29, "RPBE": 3.23, "optB86b-vdW": 3.17}, {"member": "hexagonal VN", "r²SCAN": 7.44, "PBEsol": 7.21, "RPBE": 6.97, "optB86b-vdW": 7.1}, {"member": "ZrN", "r²SCAN": 6.06, "PBEsol": 5.8, "RPBE": 5.79, "optB86b-vdW": 5.8}, {"member": "Nb₂N", "r²SCAN": 3.51, "PBEsol": 3.3, "RPBE": 3.39, "optB86b-vdW": 3.17}, {"member": "Nb₄N₃", "r²SCAN": 2.58, "PBEsol": 2.24, "RPBE": 2.38, "optB86b-vdW": 2.18}, {"member": "hexagonal NbN", "r²SCAN": 6.03, "PBEsol": 5.75, "RPBE": 5.73, "optB86b-vdW": 5.75}, {"member": "orthorhombic MoN", "note": "Its own record lists a doubt.", "r²SCAN": 4.3, "PBEsol": 3.42, "RPBE": 3.69, "optB86b-vdW": 3.59}, {"member": "tetragonal Mo₂N", "note": "Its own record lists a doubt.", "r²SCAN": 2.79, "PBEsol": 2.51, "RPBE": 2.48, "optB86b-vdW": 2.37}, {"member": "HfN", "note": "In its lowest form the guest has taken a host atom's site, and pushed that atom out.", "r²SCAN": 6.44, "PBEsol": 6.54, "RPBE": 6.06, "optB86b-vdW": 6.44}, {"member": "Ta₂N", "r²SCAN": 3.75, "PBEsol": 3.47, "RPBE": 3.54, "optB86b-vdW": 3.33}, {"member": "Ta₄N₅", "r²SCAN": 1.78, "PBEsol": 2.13, "RPBE": 2.33, "optB86b-vdW": 2.09}, {"member": "Ta₅N₆", "note": "Its own record lists a doubt.", "r²SCAN": 2.28, "PBEsol": 2.72, "RPBE": 2.88, "optB86b-vdW": 2.63}, {"member": "ordered TiTaN₂", "r²SCAN": 5.49, "PBEsol": 5.58, "RPBE": 5.35, "optB86b-vdW": 5.46}, {"member": "ε-TaN", "note": "Its own record lists a doubt.", "r²SCAN": 5.7, "PBEsol": 5.37, "RPBE": 5.39, "optB86b-vdW": 5.27}, {"member": "θ-TaN", "r²SCAN": 6.79, "PBEsol": 6.3, "RPBE": 6.33, "optB86b-vdW": 6.33}, {"member": "NbO-type WN", "r²SCAN": 0.78, "PBEsol": 0.98, "RPBE": 1.25, "optB86b-vdW": 0.96}, {"member": "tetragonal W₂N", "note": "Its own record lists a doubt.", "r²SCAN": 3.64, "PBEsol": 3.04, "RPBE": 3.09, "optB86b-vdW": 2.98}], "agreement": {"margin": 0.05, "PBEsol against r²SCAN": {"on_each_member's_sign": {"agree": 22, "disagree": 0}, "on_each_pair's_order": {"agree": 217, "disagree": 7, "too_close_to_tell": 7}, "mean_difference": -0.215, "mean_absolute_difference_as_percent_of_the_mean_size": 7.4, "mean_absolute_difference_in_changes_between_members_as_percent_of_their_mean_size": 14.3}, "RPBE against r²SCAN": {"on_each_member's_sign": {"agree": 22, "disagree": 0}, "on_each_pair's_order": {"agree": 214, "disagree": 6, "too_close_to_tell": 11}, "mean_difference": -0.222, "mean_absolute_difference_as_percent_of_the_mean_size": 8.5, "mean_absolute_difference_in_changes_between_members_as_percent_of_their_mean_size": 15.3}, "optB86b-vdW against r²SCAN": {"on_each_member's_sign": {"agree": 22, "disagree": 0}, "on_each_pair's_order": {"agree": 218, "disagree": 8, "too_close_to_tell": 5}, "mean_difference": -0.277, "mean_absolute_difference_as_percent_of_the_mean_size": 8.1, "mean_absolute_difference_in_changes_between_members_as_percent_of_their_mean_size": 13.5}}}, {"quantity": "the migration barrier as an interstitial, along the easiest direction, in eV", "methods_and_checks": ["Calculated in the DFT code at 0 K, at r²SCAN's structures, which began from a learned potential's search. The other methods are single points. Interstitials' barriers in compounds haven't been checked against measurements."], "members": [{"member": "TiN", "r²SCAN": 1.13, "PBEsol": 1.12, "RPBE": 1.01, "optB86b-vdW": 1.06}, {"member": "Ti₂AlN", "r²SCAN": 0.39, "PBEsol": 0.42, "RPBE": 0.37, "optB86b-vdW": 0.39}, {"member": "Ti₂N", "r²SCAN": 0.41, "PBEsol": 0.44, "RPBE": 0.42, "optB86b-vdW": 0.43}, {"member": "ordered TiAlN₂", "r²SCAN": 1.18, "PBEsol": 1.15, "RPBE": 1.12, "optB86b-vdW": 1.14}, {"member": "ordered Ti₂CN", "r²SCAN": 0.92, "PBEsol": 0.82, "RPBE": 0.79, "optB86b-vdW": 0.81}, {"member": "V₂N", "r²SCAN": 1.77, "PBEsol": 1.77, "RPBE": 1.79, "optB86b-vdW": 1.71}, {"member": "hexagonal VN", "r²SCAN": 2.69, "PBEsol": 2.7, "RPBE": 2.5, "optB86b-vdW": 2.63}, {"member": "ZrN", "r²SCAN": 0.27, "PBEsol": 0.33, "RPBE": 0.22, "optB86b-vdW": 0.28}, {"member": "Nb₂N", "note": "Its own record lists a doubt.", "r²SCAN": 1.36, "PBEsol": 1.37, "RPBE": 1.3, "optB86b-vdW": 1.35}, {"member": "Nb₄N₃", "r²SCAN": 3.6, "PBEsol": 3.88, "RPBE": 3.48, "optB86b-vdW": 3.83}, {"member": "hexagonal NbN", "r²SCAN": 3.68, "PBEsol": 3.71, "RPBE": 3.43, "optB86b-vdW": 3.62}, {"member": "orthorhombic MoN", "note": "Its own record lists a doubt.", "r²SCAN": 3.05, "PBEsol": 3.4, "RPBE": 2.86, "optB86b-vdW": 3.14}, {"member": "tetragonal Mo₂N", "note": "Its own record lists a doubt.", "r²SCAN": 1.58, "PBEsol": 1.83, "RPBE": 1.65, "optB86b-vdW": 1.8}, {"member": "HfN", "note": "In its lowest form the guest has taken a host atom's site, and pushed that atom out.", "r²SCAN": 0.55, "PBEsol": 0.19, "RPBE": 0.53, "optB86b-vdW": 0.22}, {"member": "Ta₂N", "r²SCAN": 1.93, "PBEsol": 1.92, "RPBE": 1.86, "optB86b-vdW": 1.89}, {"member": "Ta₄N₅", "note": "Its own record lists a doubt.", "r²SCAN": 4.77, "PBEsol": 4.5, "RPBE": 4.12, "optB86b-vdW": 4.41}, {"member": "Ta₅N₆", "note": "Its own record lists a doubt.", "r²SCAN": 3.55, "PBEsol": 3.68, "RPBE": 3.27, "optB86b-vdW": 3.5}, {"member": "ordered TiTaN₂", "r²SCAN": 0.78, "PBEsol": 0.79, "RPBE": 0.7, "optB86b-vdW": 0.74}, {"member": "ε-TaN", "note": "Its own record lists a doubt.", "r²SCAN": 1.85, "PBEsol": 1.64, "RPBE": 1.64, "optB86b-vdW": 1.71}, {"member": "θ-TaN", "r²SCAN": 4.33, "PBEsol": 4.33, "RPBE": 4.05, "optB86b-vdW": 4.23}, {"member": "NbO-type WN", "note": "Its own record lists a doubt.", "r²SCAN": 5.86, "PBEsol": 5.48, "RPBE": 5.29, "optB86b-vdW": 5.4}, {"member": "tetragonal W₂N", "note": "Its own record lists a doubt.", "r²SCAN": 1.92, "PBEsol": 2.18, "RPBE": 1.98, "optB86b-vdW": 2.13}], "agreement": {"margin": 0.05, "PBEsol against r²SCAN": {"on_each_member's_sign": {"agree": 22, "disagree": 0}, "on_each_pair's_order": {"agree": 218, "disagree": 7, "too_close_to_tell": 6}, "mean_difference": 0.00364, "mean_absolute_difference_as_percent_of_the_mean_size": 5.9, "mean_absolute_difference_in_changes_between_members_as_percent_of_their_mean_size": 11.7}, "RPBE against r²SCAN": {"on_each_member's_sign": {"agree": 22, "disagree": 0}, "on_each_pair's_order": {"agree": 224, "disagree": 1, "too_close_to_tell": 6}, "mean_difference": -0.145, "mean_absolute_difference_as_percent_of_the_mean_size": 7.4, "mean_absolute_difference_in_changes_between_members_as_percent_of_their_mean_size": 10.8}, "optB86b-vdW against r²SCAN": {"on_each_member's_sign": {"agree": 22, "disagree": 0}, "on_each_pair's_order": {"agree": 220, "disagree": 6, "too_close_to_tell": 5}, "mean_difference": -0.0523, "mean_absolute_difference_as_percent_of_the_mean_size": 5.7, "mean_absolute_difference_in_changes_between_members_as_percent_of_their_mean_size": 10.3}}}]}